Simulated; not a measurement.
{"formula": "NaYSiS4", "space_group": "P2_1", "property": "orbital make-up of the electronic states", "method": {"name": "r²SCAN, with Löwdin's projections of the states", "program": "our DFT code", "known_error": "In our tests on 61 crystals, our DFT code and VASP agreed within 0.05 eV on a centre and 1 point on a share nine times in ten, but another choice of orbitals often changes a share by 10 to 60% of itself, and typically moves a centre by 0.1 eV, or by 0.3 for an early metal's d and 0.7 for a metal's p."}, "notes": ["Our DFT code projects the states on free atoms' orbitals, made orthogonal by Löwdin's method, and our own script averages over energy, so counts and shares are approximate.", "A shell's centre is the mean energy of the middle 80% of its filled states, over all its element's atoms, and its marks are the means around their 10% and 90% points. Its count includes its share of the bonds, so a formally empty shell has one too.", "Energies are from the valence-band top, and states are counted down to −17 eV. A shell may have gaps between its marks, so its centre is a mean and needn't be a level. Weight in a distant band can pull a mark far out, and the centre too.", "The shares of the highest filled and the lowest empty state are means over any states that are degenerate with them. Those within 0.3 eV can differ, since a flatter band nearby can outweigh that state.", "The rest of the states lies in shells that aren't named, such as most elements' outer s, or in no orbital, as between the atoms. Most metals' empty p shells aren't projected on, so their neighbours' counts and shares take in part of that weight.", "The d shell of Y is wide enough to take in part of the neighbours' states, so its weight in the filled states can be too high.", "The remaining notes are on the crystal's structure and ground state.", "The gap in r²SCAN is typically 20 to 30% too narrow, by our tests."], "values": {"filled_shells": {"Y 4d": {"electrons_per_atom": 1.7, "centre_eV": null, "lower_mark_eV": null, "upper_mark_eV": -0.7}, "Si 3p": {"electrons_per_atom": 2.2, "centre_eV": null, "lower_mark_eV": null, "upper_mark_eV": -2.8}, "S 3p": {"electrons_per_atom": 4.8, "centre_eV": -1.9, "lower_mark_eV": -4.4, "upper_mark_eV": -0.4}}, "shares_within_0.3_eV_of_the_valence_band_top_percent": {"S 3p": 95, "Y 4d": 2, "the rest": 2}, "shares_within_0.3_eV_of_the_conduction_band_bottom_percent": {"Y 4d": 67, "S 3p": 11, "Si 3p": 3, "the rest": 20}, "shares_of_the_highest_filled_state_percent": {"S 3p": 97, "Y 4d": 1, "the rest": 1}, "shares_of_the_lowest_empty_state_percent": {"Y 4d": 70, "S 3p": 11, "Si 3p": 3, "the rest": 16}}, "structure": {"cell": {"a": 6.387, "b": 6.608, "c": 7.822, "beta": 106.34}, "sites": [["Na", "2a", 0.2365, 0, 0.4375], ["Y", "2a", 0.2742, 0.9744, 0.9472], ["Si", "2a", 0.268, 0.4375, 0.1875], ["S", "2a", 0.0642, 0.4219, 0.3548], ["S", "2a", 0.0794, 0.3846, 0.9203], ["S", "2a", 0.466, 0.7023, 0.2225], ["S", "2a", 0.4882, 0.7085, 0.7579]], "relaxed_in": "r²SCAN", "starting_structure": "a guess, made by putting other elements into another crystal's structure, and relaxing or resizing it with learned potentials"}, "ground_state": {"method": "r²SCAN", "program": "our DFT code", "energy_above_hull_meV_per_atom": 0, "magnetic_order": "none"}, "notes_on_the_results": {"notes": ["Part of Y 4d lies far down, among the s bands, which pull its lower mark down to −11.6 eV, and can pull its centre too, which comes out at −3.14 eV, so neither is given as a value.", "Part of Si 3p lies far down, among the s bands, which pull its lower mark down to −12.1 eV, and can pull its centre too, which comes out at −6.56 eV, so neither is given as a value."]}, "run_times": {"this_property": ["Our DFT code, r²SCAN single point with density of states (14 atoms, 4×4×4 k-mesh, 648-point k-mesh for the density of states): 48 s on 16 vCPUs (Intel Xeon)."]}}